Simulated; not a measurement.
{"formula": "RaHfSe3", "space_group": "C2/m", "property": "orbital make-up of the electronic states", "method": {"name": "r²SCAN+rVV10, with Löwdin's projections of the states", "program": "our DFT code", "known_error": "In our tests on 61 crystals, our DFT code and VASP agreed within 0.05 eV on a centre and 1 point on a share nine times in ten, but another choice of orbitals often changes a share by 10 to 60% of itself, and typically moves a centre by 0.1 eV, or by 0.3 for an early metal's d and 0.7 for a metal's p."}, "notes": ["Our DFT code projects the states on free atoms' orbitals, made orthogonal by Löwdin's method, and our own script averages over energy, so counts and shares are approximate.", "A shell's centre is the mean energy of the middle 80% of its filled states, over all its element's atoms, and its marks are the means around their 10% and 90% points. Its count includes its share of the bonds, so a formally empty shell has one too.", "Energies are from the valence-band top, and states are counted down to −17 eV. A shell may have gaps between its marks, so its centre is a mean and needn't be a level. Weight in a distant band can pull a mark far out, and the centre too.", "The shares of the highest filled and the lowest empty state are means over any states that are degenerate with them. Those within 0.3 eV can differ, since a flatter band nearby can outweigh that state.", "The rest of the states lies in shells that aren't named, such as most elements' outer s, or in no orbital, as between the atoms. Most metals' empty p shells aren't projected on, so their neighbours' counts and shares take in part of that weight.", "The empty d shell of Ra is projected on for the shares, and not for the counts.", "The d shell of Ra is wide enough to take in part of the neighbours' states, so its weight in the filled states can be too high.", "These states are calculated without spin–orbit coupling, which would split Hf 5d and Se 4p, and could mix or swap the make-up of the band edges.", "The remaining notes are on the crystal's structure and ground state.", "Nearly all the compounds of Ra from which the hull is built are copies of like elements' compounds, so a missing competing phase is likelier than usual.", "The ground state's two gaps alone don't show whether spin–orbit coupling has inverted the bands.", "With spin–orbit coupling a gap in r²SCAN+rVV10 is usually too narrow, unless the bands are inverted, so it needn't be nearer the real one than the gap without."], "caution": "The crystal's structure or ground state is in some doubt; see the notes after the results.", "values": {"filled_shells": {"Hf 5d": {"electrons_per_atom": 2.7, "centre_eV": null, "lower_mark_eV": null, "upper_mark_eV": -1.5}, "Se 4p": {"electrons_per_atom": 4.8, "centre_eV": -2.28, "lower_mark_eV": -4.0, "upper_mark_eV": -0.6}}, "shares_within_0.3_eV_of_the_valence_band_top_percent": {"Se 4p": 94, "Hf 5d": 2, "Ra 6d": 2, "the rest": 2}, "shares_within_0.3_eV_of_the_conduction_band_bottom_percent": {"Hf 5d": 67, "Se 4p": 24, "Ra 6d": 4, "the rest": 5}, "shares_of_the_highest_filled_state_percent": {"Se 4p": 97, "Ra 6d": 1, "the rest": 2}, "shares_of_the_lowest_empty_state_percent": {"Hf 5d": 79, "Se 4p": 12, "Ra 6d": 5, "the rest": 3}}, "structure": {"cell": {"a": 12.56, "b": 7.247, "c": 6.441, "beta": 97.57}, "sites": [["Ra", "4i", 0.3362, 0, 0.2565], ["Hf", "2a", 0, 0, 0], ["Hf", "2c", 0, 0, 0.5], ["Se", "4i", 0.17, 0, 0.7936], ["Se", "8j", 0.0864, 0.2531, 0.2724]], "relaxed_in": "r²SCAN+rVV10", "starting_structure": "a guess, made by putting other elements into another crystal's structure, with its cell estimated from like compounds, by learned potentials and a fit to DFT's volumes"}, "ground_state": {"method": "r²SCAN+rVV10", "program": "our DFT code", "energy_above_hull_meV_per_atom": 0, "magnetic_order": "none"}, "notes_on_the_results": {"notes": ["Part of Hf 5d lies far down, among the s bands, which pull its lower mark down to −11.0 eV, and can pull its centre too, which comes out at −3.56 eV, so neither is given as a value.", "The remaining notes are on the crystal's structure and ground state.", "The crystal's relaxation began in space group P-1 with 10 atoms in the primitive cell, and ended within 0.03 Å of the higher symmetry of space group C2/m.", "In r²SCAN+rVV10, a gap as narrow as this crystal's is often half the real one, or less."]}, "run_times": {"this_property": ["Our DFT code, r²SCAN+rVV10 single point with density of states, 2 runs (10 atoms, 5×5×5 k-mesh, 9×9×9 k-mesh for the density of states): 2.4 to 2.5 min each on 16 vCPUs (Intel Xeon).", "Of these, the runs added for the analysis of the shells (methods run: r²SCAN+rVV10) used 40 vCPU-minutes.", "Of these, the runs added for the analysis of the band edges (methods run: r²SCAN+rVV10) used 38 vCPU-minutes.", "A calculation may also rest on runs that weren't added for it."]}}